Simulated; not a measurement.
{"material": "R3m MoS₂(0001) on P4₂/m La₂Pd₂O₅(110)", "family": "junctions of semiconductors and insulators", "design": {"substrate": "La2Pd2O5", "film": "MoS2 R3m", "fit": 1}, "method": "One abrupt interface between two stoichiometric slabs in vacuum, at 0 K, with the film strained to the substrate. Indices are on the axes of each space group's standard setting. Each crystal was relaxed beforehand in r²SCAN+rVV10 in VASP. The learned potential PET-MAD ranked its faces and endings, and with D3 chose the arrangement, and but for magnetic metals and some other magnets set the film's thinning and inner displacements and each slab's far face, which DFT holds as they are. r²SCAN+rVV10 in our DFT code (PAW, 480 eV, dipole correction) relaxed up to 6 Å on each side of the interface, and the same atoms of each slab alone, for up to three pairs of endings. The values are those of the pair with the highest work of separation less the cost of its two cuts, which is the potential's less what the bare slabs gain in DFT. Band edges are those of the unstrained bulk crystals in HSE06, plus any spin–orbit shift from r²SCAN in VASP, lined up by the atoms' potentials in each slab's middle, and followed to the interface along any field there.", "check_against_measurements": {"summary": "The valence offsets were compared with published measurements on 103 pairs, whatever face was measured, and the conduction offsets on 40, many of them derived from measured gaps. They were 0.91 and 0.93 eV off (root mean square). Half of the valence offsets were within 0.38 eV, but 19 missed by over 1 eV, and the worst by 3.9 eV. Sorted afterwards, those with a face that is said to be made neutral by a partly filled plane, or with a warning of a field, did no better than predicting no change, and those with a gap of over 6 eV were about 1.2 eV off. The work and the dipole are unchecked. About a fifth of the library was added after this comparison: most of its magnets, ordered alloys and semimetals, every crystal of over 24 atoms, and those with Pr, Nd or a noble gas.", "properties": {"valence offset": {"bar": "missed, with a mean error in a change of 0.92 eV, against a bar of 0.35 and 1.76 for predicting no change", "least_change_taken_as_resolved": "0.95 eV"}, "conduction offset": {"bar": "missed, with a mean error in a change of 0.70 eV, against a bar of 0.35 and 1.42 for predicting no change", "least_change_taken_as_resolved": "0.95 eV"}}}, "known_limit": "Our DFT code often warns that a k-mesh, which is shifted off Γ, lacks the crystal's symmetry. For 107 bulk crystals with that warning, the HSE06 gaps were within 0.1 eV of VASP's. Its effect on the slabs is untested.", "warnings": ["Nothing tests how far the two crystals would react in time, or whether this interface could be grown. Other faces, endings or oxygen contents can give very different values."], "caution": "Some of these results are doubtful; see the notes after them.", "substrate": {"formula": "La2Pd2O5", "space_group": "P4_2/m", "lattice_lengths_A": [6.678, 6.678, 5.611], "face": "(110)", "cells_in_the_ending": 1, "outer_planes_before_relaxing": "LaO₂, Pd at 0.5 Å, LaO₂ at 1.0 Å, Pd at 1.4 Å", "on_the_relaxed_bare_face": "each element's outermost atom lies at a depth of 0.0 Å for O, 0.2 Å for La and 0.4 Å for Pd", "hse06_gap_eV": 2.86, "r2scan_rvv10_gap_without_spin_orbit_coupling_eV": 1.48, "spin_orbit_coupling_included": true, "bare_ionisation_energy_eV": 4.85, "bare_electron_affinity_eV": 1.99}, "film": {"formula": "MoS2", "space_group": "R3m", "lattice_lengths_A": [3.178, 3.178, 18.608], "face": "(0001)", "cells_in_the_ending": 1, "outer_planes_before_relaxing": "S, Mo at 1.6 Å", "on_the_relaxed_bare_face": "each element's outermost atom lies at a depth of 0.0 Å for S and 1.6 Å for Mo", "note": "The lattice lengths are the unstrained crystal's, and the bare levels the strained film's.", "hse06_gap_eV": 1.41, "r2scan_rvv10_gap_without_spin_orbit_coupling_eV": 1.02, "spin_orbit_coupling_included": true, "bare_ionisation_energy_eV": 5.76, "bare_electron_affinity_eV": 4.35}, "fit": "6 cells of MoS₂(0001) on 1 of La₂Pd₂O₅(110), with [10-10] along [001], in 53.0 Å² and 162 atoms; the film is strained by +1.9% and −0.9% in the plane and +0.2% along its normal", "values": {"valence_offset_eV": 0.24, "conduction_offset_eV": -1.21, "work_of_separation_J_per_m2": 0.66, "shortest_distance_across_A": 2.77, "interface_dipole_eV": 1.15, "alignment": "straddling (type I), with the lower conduction edge in MoS₂ and the higher valence edge in MoS₂"}, "standard_errors": {}, "definitions": {"valence_offset_eV": "The film's valence edge less the substrate's.", "conduction_offset_eV": "The film's conduction edge less the substrate's.", "work_of_separation_J_per_m2": "The energy to part the interface into two relaxed slabs, with the film still strained.", "shortest_distance_across_A": "The shortest distance between an atom of the substrate and one of the film.", "interface_dipole_eV": "How far joining raises the film's levels against the substrate's, from where a common vacuum level puts them."}, "search": ["the learned potential PET-MAD, with D3's dispersion, relaxed 32 placings of 2 pairs of endings, and has a work of separation of 0.87 J/m² for this one", "La₂Pd₂O₅ ends, before relaxing and in one cell of its face, in LaO₂, Pd at 0.5 Å, LaO₂ at 1.0 Å, Pd at 1.4 Å", "MoS₂ ends, before relaxing and in one cell of its face, in S, Mo at 1.6 Å"], "other_endings": ["in the same DFT with La₂Pd₂O₅ ending in La, O₂ at 1.1 Å, Pd at 1.6 Å, LaO₂ at 2.1 Å, which ranks 0.24 J/m² behind: valence offset −0.39 eV, conduction offset −1.84 eV, dipole +2.39 eV and work of separation 0.41 J/m², with a bare ionisation energy of 2.98 eV for La₂Pd₂O₅ and S–La nearest across (its joined cell's furthest atom, of La, moved 0.47 Å; less sure, for charge in r²SCAN's own bands)"], "bonding": "shortest distance across 2.77 Å (S–O, the film's atom first); contacts within 1.17 times their covalent radii and 0.7 Å of both atoms' shortest: S–La 7.5 per nm² at 3.11–3.62 Å", "structure": {"cell_A": [[5.611, 0.0, 0.0], [0.0, 9.444, 0.0], [0.0, 0.0, 60.48]], "symbols": "O O La Pd O O La Pd O O Pd La O O Pd La O O O O La Pd O O La Pd O O Pd La O O Pd La O O O O La Pd O O La Pd O O Pd La O O Pd La O O O O La Pd O O La Pd O O Pd La O O Pd La O O O O La Pd O O La Pd O O Pd La O O Pd La O O S Mo S S Mo S S Mo S S Mo S S Mo S S Mo S S Mo S S Mo S S Mo S S Mo S S Mo S S Mo S S Mo S S Mo S S Mo S S Mo S S Mo S S Mo S S Mo S S Mo S S Mo S S Mo S S Mo S S Mo S", "substrate_atoms": 90, "positions_from_the_learned_potential_A": [[1.45, 3.62, 7.04], [4.16, 3.63, 7.04], [5.61, 8.3, 7.19], [2.8, 5.05, 7.43], [4.2, 6.57, 7.81], [1.41, 6.57, 7.81], [2.81, 1.97, 8.06], [0.0, 3.37, 8.37], [4.23, 9.4, 8.57], [1.38, 9.4, 8.56], [5.61, 6.08, 9.21], [2.81, 7.66, 9.53], [1.38, 2.85, 9.82], [4.24, 2.85, 9.82], [2.8, 4.28, 10.2], [0.0, 0.75, 10.49], [4.17, 5.72, 10.63], [1.44, 5.72, 10.64], [1.43, 8.5, 11.61], [4.18, 8.5, 11.61], [5.61, 3.98, 11.75], [2.81, 0.45, 12.13], [4.25, 1.86, 12.52], [1.36, 1.86, 12.52], [2.81, 6.47, 12.74], [0.0, 8.09, 13.03], [4.21, 4.72, 13.48], [1.4, 4.72, 13.48], [0.0, 1.35, 13.94], [2.81, 2.97, 14.22], [1.36, 7.58, 14.45], [4.25, 7.58, 14.45], [2.81, 8.99, 14.83], [0.0, 5.46, 15.23], [4.17, 0.97, 15.35], [1.45, 0.97, 15.35], [1.45, 3.76, 16.34], [4.17, 3.76, 16.34], [0.0, 8.7, 16.46], [2.81, 5.18, 16.85], [4.25, 6.58, 17.24], [1.36, 6.58, 17.24], [2.81, 1.75, 17.46], [0.0, 3.37, 17.75], [4.21, 0.0, 18.2], [1.4, 0.0, 18.2], [0.0, 6.07, 18.66], [2.81, 7.7, 18.94], [1.36, 2.86, 19.17], [4.25, 2.86, 19.17], [2.81, 4.27, 19.55], [0.0, 0.74, 19.95], [4.17, 5.69, 20.07], [1.45, 5.69, 20.07], [1.45, 8.48, 21.06], [4.17, 8.48, 21.06], [0.0, 3.98, 21.18], [2.81, 0.45, 21.58], [4.25, 1.86, 21.96], [1.36, 1.86, 21.96], [2.81, 6.47, 22.19], [0.0, 8.09, 22.47], [4.21, 4.72, 22.93], [1.4, 4.72, 22.93], [0.0, 1.35, 23.38], [2.81, 2.97, 23.67], [1.36, 7.58, 23.89], [4.25, 7.58, 23.89], [2.81, 8.99, 24.28], [5.61, 5.47, 24.66], [4.18, 0.94, 24.8], [1.43, 0.94, 24.8], [1.44, 3.75, 25.75], [4.17, 3.75, 25.75], [5.61, 8.69, 25.99], [2.8, 5.18, 26.22], [4.22, 6.6, 26.62], [1.39, 6.6, 26.62], [2.8, 1.72, 26.88], [5.61, 3.38, 27.15], [4.22, 0.01, 27.8], [1.38, 0.01, 27.81], [0.0, 6.03, 28.02], [2.81, 7.52, 28.43], [1.41, 2.86, 28.51], [4.21, 2.86, 28.51], [2.81, 4.33, 28.95], [5.6, 1.15, 29.27], [4.16, 5.75, 29.33], [1.46, 5.76, 29.32], [3.11, 4.28, 53.44], [4.98, 4.28, 51.89], [3.11, 4.28, 50.34], [2.16, 2.7, 47.31], [4.03, 2.7, 45.76], [2.16, 2.7, 44.21], [4.04, 2.7, 41.1], [3.09, 4.27, 39.55], [4.04, 2.7, 38.0], [3.08, 4.27, 34.99], [4.94, 4.28, 33.45], [3.09, 4.28, 31.89], [3.11, 7.42, 53.44], [4.98, 7.42, 51.89], [3.11, 7.43, 50.34], [2.16, 5.85, 47.31], [4.03, 5.85, 45.76], [2.16, 5.85, 44.21], [4.04, 5.85, 41.1], [3.09, 7.42, 39.55], [4.04, 5.85, 38.0], [3.08, 7.44, 34.97], [4.95, 7.41, 33.43], [3.09, 7.42, 31.87], [0.31, 5.85, 53.44], [2.17, 5.85, 51.89], [0.31, 5.85, 50.34], [4.97, 4.27, 47.31], [1.22, 4.27, 45.76], [4.97, 4.27, 44.21], [1.23, 4.27, 41.1], [0.29, 5.85, 39.55], [1.23, 4.27, 38.0], [0.28, 5.85, 35.0], [2.13, 5.84, 33.43], [0.27, 5.84, 31.89], [3.11, 1.13, 53.44], [4.98, 1.13, 51.89], [3.11, 1.13, 50.34], [2.16, 9.0, 47.31], [4.03, 9.0, 45.76], [2.16, 9.0, 44.21], [4.04, 9.0, 41.1], [3.09, 1.13, 39.55], [4.04, 9.0, 38.0], [3.11, 1.12, 34.97], [4.95, 1.12, 33.41], [3.09, 1.13, 31.84], [0.31, 9.0, 53.44], [2.17, 9.0, 51.89], [0.31, 9.0, 50.34], [4.97, 7.42, 47.31], [1.22, 7.42, 45.76], [4.97, 7.42, 44.21], [1.23, 7.42, 41.1], [0.29, 9.0, 39.55], [1.23, 7.42, 38.0], [0.3, 9.01, 34.96], [2.17, 9.01, 33.41], [0.3, 8.96, 31.88], [0.31, 2.7, 53.44], [2.17, 2.7, 51.89], [0.31, 2.7, 50.34], [4.97, 1.13, 47.31], [1.22, 1.13, 45.76], [4.97, 1.13, 44.21], [1.23, 1.13, 41.1], [0.29, 2.7, 39.55], [1.23, 1.13, 38.0], [0.29, 2.69, 34.97], [2.17, 2.7, 33.43], [0.3, 2.74, 31.9]], "relaxed_positions_A": [[1.45, 3.62, 7.04], [4.16, 3.63, 7.04], [5.61, 8.3, 7.19], [2.8, 5.05, 7.43], [4.2, 6.57, 7.81], [1.41, 6.57, 7.81], [2.81, 1.97, 8.06], [0.0, 3.37, 8.37], [4.23, 9.4, 8.57], [1.38, 9.4, 8.56], [5.61, 6.08, 9.21], [2.81, 7.66, 9.53], [1.38, 2.85, 9.82], [4.24, 2.85, 9.82], [2.8, 4.28, 10.2], [0.0, 0.75, 10.49], [4.17, 5.72, 10.63], [1.44, 5.72, 10.64], [1.43, 8.5, 11.61], [4.18, 8.5, 11.61], [5.61, 3.98, 11.75], [2.81, 0.45, 12.13], [4.25, 1.86, 12.52], [1.36, 1.86, 12.52], [2.81, 6.47, 12.74], [0.0, 8.09, 13.03], [4.21, 4.72, 13.48], [1.4, 4.72, 13.48], [0.0, 1.35, 13.94], [2.81, 2.97, 14.22], [1.36, 7.58, 14.45], [4.25, 7.58, 14.45], [2.81, 8.99, 14.83], [0.0, 5.46, 15.23], [4.17, 0.97, 15.35], [1.45, 0.97, 15.35], [1.45, 3.76, 16.34], [4.17, 3.76, 16.34], [0.0, 8.7, 16.46], [2.81, 5.18, 16.85], [4.25, 6.58, 17.24], [1.36, 6.58, 17.24], [2.81, 1.75, 17.46], [0.0, 3.37, 17.75], [4.21, 0.0, 18.2], [1.4, 0.0, 18.2], [0.0, 6.07, 18.66], [2.81, 7.7, 18.94], [1.36, 2.86, 19.17], [4.25, 2.86, 19.17], [2.81, 4.27, 19.55], [0.0, 0.74, 19.95], [4.17, 5.69, 20.07], [1.45, 5.69, 20.07], [1.45, 8.48, 21.06], [4.17, 8.48, 21.06], [0.0, 3.98, 21.18], [2.81, 0.45, 21.58], [4.25, 1.86, 21.96], [1.36, 1.86, 21.96], [2.81, 6.47, 22.19], [0.0, 8.09, 22.47], [4.21, 4.72, 22.93], [1.4, 4.72, 22.93], [0.0, 1.35, 23.38], [2.81, 2.97, 23.67], [1.36, 7.58, 23.89], [4.25, 7.58, 23.89], [2.81, 8.99, 24.28], [5.61, 5.47, 24.66], [4.18, 0.94, 24.8], [1.43, 0.94, 24.8], [1.45, 3.75, 25.75], [4.17, 3.75, 25.75], [5.61, 8.69, 25.97], [2.81, 5.18, 26.25], [4.23, 6.6, 26.63], [1.38, 6.6, 26.63], [2.8, 1.74, 26.87], [5.61, 3.39, 27.16], [4.22, 0.02, 27.8], [1.39, 0.02, 27.81], [0.01, 6.05, 28.05], [2.81, 7.51, 28.4], [1.41, 2.87, 28.52], [4.21, 2.87, 28.53], [2.81, 4.33, 28.97], [5.6, 1.16, 29.22], [4.17, 5.77, 29.39], [1.48, 5.77, 29.37], [3.14, 4.29, 53.48], [5.0, 4.29, 51.93], [3.14, 4.3, 50.38], [2.19, 2.72, 47.35], [4.05, 2.72, 45.8], [2.19, 2.72, 44.25], [4.06, 2.72, 41.14], [3.12, 4.29, 39.59], [4.06, 2.72, 38.03], [3.07, 4.3, 34.97], [4.93, 4.32, 33.42], [3.08, 4.31, 31.85], [3.14, 7.44, 53.48], [5.0, 7.44, 51.93], [3.14, 7.44, 50.38], [2.19, 5.86, 47.35], [4.05, 5.87, 45.8], [2.19, 5.87, 44.25], [4.06, 5.86, 41.14], [3.12, 7.44, 39.59], [4.06, 5.87, 38.03], [3.08, 7.44, 34.95], [4.94, 7.42, 33.41], [3.08, 7.44, 31.85], [0.33, 5.87, 53.48], [2.19, 5.87, 51.93], [0.33, 5.87, 50.38], [4.99, 4.29, 47.35], [1.25, 4.29, 45.8], [4.99, 4.29, 44.25], [1.25, 4.29, 41.14], [0.31, 5.87, 39.59], [1.25, 4.29, 38.03], [0.27, 5.87, 34.97], [2.12, 5.86, 33.4], [0.26, 5.86, 31.85], [3.14, 1.15, 53.48], [5.0, 1.14, 51.93], [3.14, 1.15, 50.38], [2.19, 9.01, 47.35], [4.05, 9.01, 45.8], [2.19, 9.01, 44.25], [4.06, 9.01, 41.14], [3.12, 1.14, 39.59], [4.06, 9.01, 38.03], [3.09, 1.15, 34.95], [4.95, 1.15, 33.4], [3.09, 1.15, 31.83], [0.33, 9.02, 53.48], [2.19, 9.01, 51.93], [0.33, 9.02, 50.38], [4.99, 7.44, 47.35], [1.25, 7.44, 45.8], [4.99, 7.44, 44.25], [1.25, 7.44, 41.14], [0.31, 9.01, 39.59], [1.25, 7.44, 38.03], [0.28, 9.01, 34.95], [2.15, 9.02, 33.41], [0.29, 8.98, 31.87], [0.33, 2.72, 53.48], [2.19, 2.72, 51.93], [0.33, 2.72, 50.38], [4.99, 1.14, 47.35], [1.25, 1.14, 45.8], [4.99, 1.14, 44.25], [1.25, 1.14, 41.14], [0.31, 2.72, 39.59], [1.25, 1.14, 38.03], [0.28, 2.73, 34.95], [2.16, 2.74, 33.4], [0.29, 2.76, 31.88]], "largest_force_eV_per_A": 0.034}, "notes_on_the_results": {"warnings": ["The slab of La₂Pd₂O₅ carries a field, by which its levels are put 0.12 eV higher at the interface than in its middle. The values are less sure for that."]}, "run_times": ["structure search with the learned potential PET-MAD and D3 (162 atoms): 328 s on 16 vCPUs (AMD EPYC).", "r²SCAN+rVV10 potentials and edges of a bulk crystal in our DFT code, 2 runs (3 to 18 atoms): 8 to 9 s each on 16 vCPUs (AMD EPYC).", "HSE06 band edges of a bulk crystal in our DFT code, 2 runs (3 to 18 atoms): 17 to 20 s each on 16 vCPUs (AMD EPYC, Intel Xeon).", "r²SCAN+rVV10 relaxation of a slab in our DFT code, 5 runs (72 to 162 atoms): 77 to 1,299 s each on 16 vCPUs (AMD EPYC, Intel Xeon).", "r²SCAN+rVV10 single point of a slab in our DFT code, 5 runs (72 to 162 atoms): 23 to 788 s each on 16 vCPUs (AMD EPYC, Intel Xeon)."]}